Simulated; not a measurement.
{"material": "Pnma LaAsTe(001) on P-4m2 AlGaAs₂(001) [zincblende (100)]", "family": "junctions of semiconductors and insulators", "design": {"substrate": "AlGaAs2", "film": "LaAsTe", "fit": 1}, "method": "One abrupt interface between two stoichiometric slabs in vacuum, at 0 K, with the film strained to the substrate. Indices are on the axes of each space group's standard setting. Each crystal was relaxed beforehand in r²SCAN+rVV10 in VASP. The learned potential PET-MAD ranked its faces and endings, and with D3 chose the arrangement, and but for magnetic metals and some other magnets set the film's thinning and inner displacements and each slab's far face, which DFT holds as they are. r²SCAN+rVV10 in our DFT code (PAW, 480 eV, dipole correction) relaxed up to 6 Å on each side of the interface, and the same atoms of each slab alone, for up to three pairs of endings. The values are those of the pair with the highest work of separation less the cost of its two cuts, which is the potential's less what the bare slabs gain in DFT. Band edges are those of the unstrained bulk crystals in HSE06, plus any spin–orbit shift from r²SCAN in VASP, lined up by the atoms' potentials in each slab's middle, and followed to the interface along any field there.", "check_against_measurements": {"summary": "The valence offsets were compared with published measurements on 103 pairs, whatever face was measured, and the conduction offsets on 40, many of them derived from measured gaps. They were 0.91 and 0.93 eV off (root mean square). Half of the valence offsets were within 0.38 eV, but 19 missed by over 1 eV, and the worst by 3.9 eV. Sorted afterwards, those with a face that is said to be made neutral by a partly filled plane, or with a warning of a field, did no better than predicting no change, and those with a gap of over 6 eV were about 1.2 eV off. The work and the dipole are unchecked. About a fifth of the library was added after this comparison: most of its magnets, ordered alloys and semimetals, every crystal of over 24 atoms, and those with Pr, Nd or a noble gas.", "properties": {"valence offset": {"bar": "missed, with a mean error in a change of 0.92 eV, against a bar of 0.35 and 1.76 for predicting no change", "least_change_taken_as_resolved": "0.95 eV"}, "conduction offset": {"bar": "missed, with a mean error in a change of 0.70 eV, against a bar of 0.35 and 1.42 for predicting no change", "least_change_taken_as_resolved": "0.95 eV"}}}, "warnings": ["Spin–orbit coupling may close or invert LaAsTe's gap, which these edges don't allow for, so they may be out by a few tenths of an eV.", "Under this face, AlGaAs₂'s ordered cell has planes with unlike shares of Ga and Al, where a random alloy's are alike. So its bare levels and the values belong to this ordering and ending, and needn't be the alloy's.", "AlGaAs₂ is a small ordered cell, which stands for a crystal whose mixed atoms are usually disordered. Its gap and band edges may differ from a random one's by a few tenths of an eV.", "Nothing tests how far the two crystals would react in time, or whether this interface could be grown. Other faces, endings or oxygen contents can give very different values."], "caution": "Some of these results are doubtful; see the notes after them.", "substrate": {"formula": "AlGaAs2", "space_group": "P-4m2", "lattice_lengths_A": [3.996, 3.996, 5.672], "face": "(001)", "cells_in_the_ending": 2, "outer_planes_before_relaxing": "Ga, As₂ at 1.4 Å, Al₂ at 2.8 Å", "on_the_relaxed_bare_face": "each element's outermost atom lies at a depth of 0.0 Å for Ga, 0.1 Å for As and 1.6 Å for Al", "hse06_gap_eV": 1.75, "r2scan_rvv10_gap_without_spin_orbit_coupling_eV": 1.46, "spin_orbit_coupling_included": true, "bare_ionisation_energy_eV": 5.2, "bare_electron_affinity_eV": 3.45}, "film": {"formula": "LaAsTe", "space_group": "Pnma", "lattice_lengths_A": [7.898, 4.183, 10.36], "face": "(001)", "cells_in_the_ending": 1, "outer_planes_before_relaxing": "LaTe, As at 1.2 Å, As at 2.0 Å", "on_the_relaxed_bare_face": "each element's outermost atom lies at a depth of 0.0 Å for Te, 0.5 Å for La and 1.2 Å for As", "note": "The lattice lengths are the unstrained crystal's, and the bare levels the strained film's.", "hse06_gap_eV": 0.46, "r2scan_rvv10_gap_without_spin_orbit_coupling_eV": 0.27, "spin_orbit_coupling_included": true, "bare_ionisation_energy_eV": 4.11, "bare_electron_affinity_eV": 3.66}, "fit": "2 cells of LaAsTe(001) on 4 of AlGaAs₂(001), with [010] along [010], in 63.9 Å² and 124 atoms; the film is strained by +1.2% and −4.5% in the plane and +1.2% along its normal", "values": {"valence_offset_eV": 0.62, "conduction_offset_eV": -0.68, "work_of_separation_J_per_m2": 0.91, "shortest_distance_across_A": 2.69, "interface_dipole_eV": -0.48, "alignment": "straddling (type I), with the lower conduction edge in LaAsTe and the higher valence edge in LaAsTe"}, "standard_errors": {}, "definitions": {"valence_offset_eV": "The film's valence edge less the substrate's.", "conduction_offset_eV": "The film's conduction edge less the substrate's.", "work_of_separation_J_per_m2": "The energy to part the interface into two relaxed slabs, with the film still strained.", "shortest_distance_across_A": "The shortest distance between an atom of the substrate and one of the film.", "interface_dipole_eV": "How far joining raises the film's levels against the substrate's, from where a common vacuum level puts them."}, "search": ["the learned potential PET-MAD, with D3's dispersion, relaxed 32 placings, and has a work of separation of 0.90 J/m² for this one", "AlGaAs₂(001) is made neutral by a partly filled outer plane, and ends, before relaxing and in 2 cells of its face, in Ga, As₂ at 1.4 Å, Al₂ at 2.8 Å", "LaAsTe ends, before relaxing and in one cell of its face, in LaTe, As at 1.2 Å, As at 2.0 Å", "AlGaAs₂'s indices are on its ordered cell's axes, and its (001) is the (100) face of its parent zincblende"], "other_endings": [], "bonding": "shortest distance across 2.69 Å (Te–Ga, the film's atom first); contacts within 1.17 times their covalent radii and 0.7 Å of both atoms' shortest: Te–Ga 3.1 per nm² at 2.69 Å, La–As 4.7 per nm² at 3.07–3.61 Å, La–Ga 1.6 per nm² at 3.55 Å", "structure": {"cell_A": [[0.0, 7.992, 0.0], [-7.992, 0.0, 0.0], [0.0, 0.0, 60.48]], "symbols": "Ga As As Al Al As As Ga Ga As As Al Al As As Ga Ga As As Al Al As As Ga Ga As As Al Al As As Ga Ga As As Al Al As As Ga Ga As As Al Al As As Ga Ga As As Al Al As As Ga Ga As As Al Al As As Ga La Te As As Te La La Te As As Te La La Te As As Te La La Te As As Te La La Te As As Te La La Te As As Te La La Te As As Te La La Te As As Te La La Te As As Te La La Te As As Te La", "substrate_atoms": 64, "positions_from_the_learned_potential_A": [[-0.0, 7.99, 6.68], [-7.99, 5.71, 6.73], [-0.0, 2.28, 6.73], [-2.0, 5.99, 8.23], [-2.0, 1.99, 8.23], [-5.99, 3.99, 9.66], [-2.0, 3.99, 9.66], [0.0, 0.0, 11.08], [0.0, 4.0, 11.08], [0.0, 5.99, 12.5], [0.0, 2.0, 12.5], [-2.0, 5.99, 13.91], [-2.0, 2.0, 13.91], [-5.99, 4.0, 15.33], [-2.0, 4.0, 15.33], [0.0, 0.0, 16.75], [0.0, 4.0, 16.75], [0.0, 5.99, 18.17], [0.0, 2.0, 18.17], [-2.0, 5.99, 19.58], [-2.0, 2.0, 19.58], [-5.99, 4.0, 21.0], [-2.0, 4.0, 21.0], [-0.01, 0.0, 22.43], [-0.01, 4.0, 22.41], [-0.05, 5.98, 23.88], [-0.05, 2.02, 23.88], [-2.08, 6.05, 25.39], [-2.07, 1.95, 25.39], [-5.78, 4.0, 26.61], [-2.19, 4.0, 26.86], [-0.04, 4.0, 26.0], [-4.0, 4.0, 6.68], [-4.0, 1.71, 6.73], [-4.0, 6.28, 6.73], [-6.0, 2.0, 8.23], [-5.99, 5.99, 8.23], [-1.99, 7.99, 9.66], [-6.0, 7.99, 9.66], [-4.0, 4.0, 11.08], [-4.0, 0.0, 11.08], [-4.0, 2.0, 12.5], [-4.0, 5.99, 12.5], [-5.99, 2.0, 13.91], [-5.99, 5.99, 13.91], [-2.0, 0.0, 15.33], [-5.99, 0.0, 15.33], [-4.0, 4.0, 16.75], [-4.0, 0.0, 16.75], [-4.0, 2.0, 18.17], [-4.0, 5.99, 18.17], [-5.99, 2.0, 19.58], [-5.99, 5.99, 19.58], [-2.0, 0.0, 21.0], [-5.99, 0.0, 21.0], [-3.98, 4.0, 22.43], [-3.98, 0.0, 22.41], [-3.95, 1.98, 23.81], [-3.95, 6.01, 23.81], [-5.94, 1.96, 25.18], [-5.94, 6.03, 25.18], [-1.81, 0.0, 26.89], [-6.19, 0.0, 26.58], [-4.07, 0.01, 27.77], [-3.82, 6.03, 53.21], [-6.07, 0.03, 53.8], [-0.76, 6.03, 52.57], [-2.03, 0.03, 51.6], [-4.74, 6.03, 50.25], [-7.19, 0.03, 50.5], [-3.12, 0.04, 48.37], [-0.6, 6.03, 48.34], [-6.01, 7.98, 47.18], [-4.65, 6.07, 46.33], [-2.08, 0.02, 45.18], [-7.55, 6.01, 45.15], [-3.55, 6.01, 43.13], [-6.08, 0.02, 43.1], [-0.66, 6.06, 41.94], [-2.02, 7.98, 41.09], [-4.6, 6.03, 39.93], [-7.12, 0.04, 39.9], [-3.12, 0.04, 37.89], [-0.6, 6.03, 37.86], [-6.01, 7.98, 36.7], [-4.65, 6.07, 35.84], [-2.08, 0.02, 34.69], [-7.55, 6.01, 34.66], [-3.55, 6.02, 32.62], [-6.07, 0.02, 32.65], [-0.63, 6.01, 31.46], [-2.0, 0.03, 30.67], [-4.62, 6.0, 29.47], [-7.21, 0.02, 29.48], [-3.82, 2.03, 53.21], [-6.07, 4.02, 53.8], [-0.76, 2.04, 52.57], [-2.03, 4.03, 51.6], [-4.74, 2.03, 50.25], [-7.19, 4.03, 50.5], [-3.12, 4.03, 48.37], [-0.6, 2.03, 48.34], [-6.01, 3.98, 47.18], [-4.65, 2.07, 46.33], [-2.08, 4.01, 45.18], [-7.55, 2.02, 45.15], [-3.55, 2.02, 43.13], [-6.08, 4.01, 43.1], [-0.66, 2.07, 41.94], [-2.02, 3.99, 41.09], [-4.6, 2.04, 39.93], [-7.12, 4.03, 39.9], [-3.12, 4.03, 37.89], [-0.6, 2.03, 37.86], [-6.01, 3.98, 36.7], [-4.65, 2.07, 35.84], [-2.08, 4.01, 34.69], [-7.55, 2.02, 34.66], [-3.55, 2.02, 32.62], [-6.05, 4.02, 32.62], [-0.63, 2.04, 31.47], [-1.99, 4.02, 30.59], [-4.62, 2.03, 29.47], [-7.13, 4.02, 29.48]], "relaxed_positions_A": [[-0.0, 7.99, 6.68], [-7.99, 5.71, 6.73], [-0.0, 2.28, 6.73], [-2.0, 5.99, 8.23], [-2.0, 1.99, 8.23], [-5.99, 3.99, 9.66], [-2.0, 3.99, 9.66], [0.0, 0.0, 11.08], [0.0, 4.0, 11.08], [0.0, 5.99, 12.5], [0.0, 2.0, 12.5], [-2.0, 5.99, 13.91], [-2.0, 2.0, 13.91], [-5.99, 4.0, 15.33], [-2.0, 4.0, 15.33], [0.0, 0.0, 16.75], [0.0, 4.0, 16.75], [0.0, 5.99, 18.17], [0.0, 2.0, 18.17], [-2.0, 5.99, 19.58], [-2.0, 2.0, 19.58], [-5.99, 4.0, 21.0], [-2.0, 4.0, 21.0], [-0.01, 0.0, 22.42], [-0.01, 4.0, 22.42], [-0.04, 5.99, 23.87], [-0.04, 2.01, 23.87], [-2.06, 6.07, 25.41], [-2.06, 1.93, 25.41], [-5.76, 4.0, 26.65], [-2.16, 4.0, 26.9], [-0.02, 4.0, 26.01], [-4.0, 4.0, 6.68], [-4.0, 1.71, 6.73], [-4.0, 6.28, 6.73], [-6.0, 2.0, 8.23], [-5.99, 5.99, 8.23], [-1.99, 7.99, 9.66], [-6.0, 7.99, 9.66], [-4.0, 4.0, 11.08], [-4.0, 0.0, 11.08], [-4.0, 2.0, 12.5], [-4.0, 5.99, 12.5], [-5.99, 2.0, 13.91], [-5.99, 5.99, 13.91], [-2.0, 0.0, 15.33], [-5.99, 0.0, 15.33], [-4.0, 4.0, 16.75], [-4.0, 0.0, 16.75], [-4.0, 2.0, 18.17], [-4.0, 5.99, 18.17], [-5.99, 2.0, 19.58], [-5.99, 5.99, 19.58], [-2.0, 0.0, 21.0], [-5.99, 0.0, 21.0], [-3.98, 4.0, 22.43], [-3.98, 0.0, 22.42], [-3.95, 1.99, 23.83], [-3.95, 6.01, 23.83], [-5.95, 1.96, 25.21], [-5.95, 6.04, 25.21], [-1.8, 0.0, 26.94], [-6.18, 0.0, 26.6], [-4.08, 0.01, 27.84], [-3.81, 6.02, 53.25], [-6.06, 0.02, 53.84], [-0.75, 6.03, 52.61], [-2.02, 0.03, 51.64], [-4.73, 6.02, 50.29], [-7.18, 0.03, 50.54], [-3.11, 0.03, 48.41], [-0.59, 6.02, 48.38], [-6.0, 7.97, 47.23], [-4.64, 6.06, 46.37], [-2.07, 0.01, 45.22], [-7.54, 6.01, 45.19], [-3.54, 6.01, 43.17], [-6.07, 0.01, 43.14], [-0.65, 6.06, 41.99], [-2.01, 7.98, 41.13], [-4.59, 6.03, 39.97], [-7.11, 0.03, 39.94], [-3.11, 0.03, 37.93], [-0.59, 6.02, 37.9], [-6.0, 7.97, 36.74], [-4.64, 6.06, 35.88], [-2.07, 0.01, 34.73], [-7.54, 6.01, 34.7], [-3.56, 6.02, 32.7], [-6.09, 0.02, 32.65], [-0.63, 6.0, 31.54], [-2.03, 0.02, 30.71], [-4.65, 5.98, 29.51], [-7.24, 0.01, 29.49], [-3.81, 2.02, 53.25], [-6.06, 4.02, 53.84], [-0.75, 2.03, 52.61], [-2.02, 4.03, 51.64], [-4.73, 2.03, 50.29], [-7.18, 4.03, 50.54], [-3.11, 4.03, 48.41], [-0.59, 2.03, 48.38], [-6.0, 3.98, 47.23], [-4.64, 2.06, 46.37], [-2.07, 4.01, 45.22], [-7.54, 2.01, 45.19], [-3.54, 2.01, 43.17], [-6.07, 4.01, 43.14], [-0.65, 2.06, 41.99], [-2.01, 3.98, 41.13], [-4.59, 2.03, 39.97], [-7.11, 4.03, 39.94], [-3.11, 4.03, 37.93], [-0.59, 2.03, 37.9], [-6.0, 3.98, 36.74], [-4.64, 2.06, 35.88], [-2.07, 4.01, 34.73], [-7.54, 2.01, 34.7], [-3.56, 2.01, 32.7], [-6.08, 4.01, 32.6], [-0.63, 2.02, 31.54], [-2.03, 4.01, 30.66], [-4.64, 2.03, 29.51], [-7.21, 4.01, 29.47]], "largest_force_eV_per_A": 0.031}, "notes_on_the_results": {"warnings": ["AlGaAs₂'s bare levels, and so the dipole, are those of its partly filled plane, and may be far from a real surface's. So may the line-up, where the crystals hardly bond.", "The joined cell has rearranged, moving an atom of Ga in AlGaAs₂ by 2.1 Å, and another search could end elsewhere.", "Alone, the slab of AlGaAs₂ has rearranged, moving an atom of Ga by 1.2 Å. Its bare levels are that slab's, and the work is measured against it."]}, "run_times": ["structure search with the learned potential PET-MAD and D3 (124 atoms): 309 s on 16 vCPUs (AMD EPYC).", "r²SCAN+rVV10 potentials and edges of a bulk crystal in our DFT code, 2 runs (4 to 12 atoms): 7 to 10 s each on 16 vCPUs (Intel Xeon).", "HSE06 band edges of a bulk crystal in our DFT code, 2 runs (4 to 12 atoms): 9 to 24 s each on 16 vCPUs (AMD EPYC).", "r²SCAN+rVV10 relaxation of a slab in our DFT code, 3 runs (60 to 124 atoms): 81 to 357 s each on 16 vCPUs (Intel Xeon).", "r²SCAN+rVV10 single point of a slab in our DFT code, 3 runs (60 to 124 atoms): 47 to 459 s each on 16 vCPUs (AMD EPYC, Intel Xeon)."]}